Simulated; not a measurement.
{"reaction": "Rh(CH2CHCH2)(CO) + SiH2Cl2 → Rh(CH2CHCH2)(SiH2Cl)Cl(CO)", "what": "Oxidative addition in the gas: the metal inserts into the Si–Cl bond of SiH2Cl2.", "abbreviations": {"CH2CHCH2": "allyl"}, "about": "One reaction of two uncharged molecules in the gas. The first is a precursor for atomic layer or chemical vapour deposition, a fragment of one or the product of its earlier exchanges, and the other a co-reactant, etchant, by-product or radical that it may meet. Such reactions run where doses overlap, and are only analogues of those on a surface. The reaction was listed by rule, so the same pair may react faster in another way, and its molecules may never have been made. Each is taken as a monomer, though some, such as BH3 and many of Al's, dimerise. Formulas show which atoms are joined, and no multiple bonds.", "method": {"program": "PySCF 2.15.1, in Gaussian basis sets with density fitting. Elements beyond Kr have scalar-relativistic core potentials, and lighter ones no relativity.", "search": "The learned potential OrbMol-v2 searched each molecule's shapes, conformers and spins. It sought the path from random guesses with the bonds half made, and by drawing the free molecules together, and followed each saddle down on both sides. Isomers of one complex are taken to interconvert freely.", "structures": "The lowest few forms of each molecule and the lowest path's saddles were relaxed in ωB97X-D3(BJ), in def2-TZVP with def2-SVP on C and H. So were that path's intermediates, and the reactants' complex and the deepest one where the potential binds them by over 34 kJ/mol, in one whole spin. That functional also gave the harmonic vibrations (by finite differences), the dipoles, the Mayer bond orders and the Hirshfeld charges, whose free atoms are spherical, spin-restricted Hartree–Fock ones.", "energies": "Single points on those structures in def2-TZVPD, with no counterpoise correction. ωB97M-V is the main method, and each molecule has the spin that is lowest in it. Open shells are unrestricted, and so is a singlet saddle, pair's complex or molecule with a partly filled d shell, where ωB97X-D3(BJ) finds that lower. Those states were tested for stability only in that functional, from which the others start. The d⁰ molecules of Cr, Ru and Os were tested too, unless a doubt says otherwise, but are taken as open shells only where all four functionals prefer that by 8 kJ/mol or more, since exact exchange favours it. Other singlet molecules are restricted and untested. r²SCAN has no exact exchange, and usually puts barriers too low. Spin–orbit coupling is left out, but for the levels of free O, OH and halogen atoms, which are from separate first-order PBE0 runs in our DFT code.", "CCSD(T)": "On restricted Hartree–Fock orbitals with a frozen core, in def2-TZVPP, plus MP2's change on going to def2-QZVPP. It isn't extrapolated to a complete basis. Transition metals' outer s and p shells, and the d shells of Ga to Br and In to I, are correlated in these valence bases with no counterpoise correction, which overbinds their saddles and complexes (by up to 26 kJ/mol, or 39%, in a few tests in MP2).", "thermal_terms": "Ideal gases at 1 bar, of rigid rotors with unscaled harmonic vibrations, each in one conformer. The entropy of modes under about 100 cm⁻¹ is damped by Grimme's formula. All the methods share these terms.", "rates": "Transition-state theory from the free reactants over each saddle, with Eckart's tunnelling. That is in series with their meeting, as hard spheres 5 Å across, and with the products' parting, by detailed balance with such a meeting (or for a single product, with its falling apart at kT/h). They're forward rates, in the limit of high pressure, with any complex in a steady state. An error of 10 kJ/mol changes one eightfold at 300 °C. The shared entropies' error can be tenfold too, and isn't in the spread."}, "known_errors": ["Against measurements on small molecules, ωB97M-V missed three of our five marks. Its reaction enthalpies are off by 7 kJ/mol on average (8%) in 27 cases with no transition metal, which passed, and by 20 (24%) in 14 with one, which missed. Its 16 rates of abstraction are off threefold on average, which passed. Its 12 other rates are off twentyfold, and their changes between like cases by 106%, which missed. The worst are its only two of transition metals: Ti(NMe2)4 with NH3 is ten million times too slow, for no known reason, and Fe(CO)4 with H2, which changes spin, 20,000 times too fast. Its 20 activation energies are off by 7 kJ/mol (42%), which missed. In that order CCSD(T), which lacks that Ti case, is off by 6%, 16%, elevenfold, eightfold and 21%. Four more cases have no calculated rate. Nearly all the rates are of silanes and germanes, and none is of Mo, W, Ru, Rh or Ir, nor of an exchange between centres, a silylation, an addition to an oxo or a transfer of O.", "In 47 random cases with a rate, most of them small, a separate search from other random starts gave one over ten times higher in 1 (2%), by 300,000 times, and over ten times lower in 2.", "DFT refines only the potential's lowest saddle for a stage, unless that fails. "], "molecules": {"Rh(CH2CHCH2)(CO)": {"spin": "singlet", "charges_e": ["Rh +0.19"], "dipole_D": 1.87, "symmetry_number": 1}, "SiH2Cl2": {"spin": "singlet", "reacting_bonds": ["Si–Cl 2.04 Å, order 1.18"], "charges_e": ["Si +0.35"], "dipole_D": 1.23, "symmetry_number": 2}, "Rh(CH2CHCH2)(SiH2Cl)Cl(CO)": {"spin": "singlet", "reacting_bonds": ["Rh–Si 2.28 Å, order 0.88", "Rh–Cl 2.35 Å, order 0.69"], "charges_e": ["Rh +0.27"], "dipole_D": 3.86, "symmetry_number": 1}}, "the_parted_bond_in_the_product": "Si–Cl 2.56 Å, order 0.36", "reaction_enthalpy_at_298_K_kJ_mol": {"ωB97M-V": -104.4, "PW6B95-D3(BJ)": -101.6, "PBE0-D3(BJ)": -107.7, "r²SCAN-D4": -118.0, "CCSD(T)": -107.0, "range": "16.4 kJ/mol, 15% of their mean size", "signs": "agree"}, "of_which_zero_point_kJ_mol": 5.5, "reaction_entropy_at_298_K_J_mol_K": -176.1, "ωB97M-V_reaction_free_energy_at_1_bar_kJ_mol": {"100 °C": -38.1, "200 °C": -19.9, "300 °C": -1.7, "400 °C": 16.2}, "paths": [{"whole_spin": "singlet", "tries": 208, "path": "The lowest found. A lower one may exist.", "stages": [{"saddle_between": "the reactants' complex and the product, by descents in DFT", "imaginary_mode_cm-1": "205i", "enthalpy_over_the_free_reactants_at_298_K_kJ_mol": {"ωB97M-V": -57.2, "PW6B95-D3(BJ)": -58.1, "PBE0-D3(BJ)": -63.0, "r²SCAN-D4": -70.9, "CCSD(T)": -58.6, "range": "13.7 kJ/mol, 22% of their mean size", "signs": "agree"}, "of_which_zero_point_kJ_mol": 0.7, "entropy_at_298_K_J_mol_K": -179.6, "parting": ["Si–Cl 2.19 Å, order 0.82"], "forming": ["Rh–Si 2.38 Å, order 0.60", "Rh–Cl 2.41 Å, order 0.47"], "charge_on_the_first_reactants_atoms_e": 0.12, "structure_Å": "Rh 0.00 0.00 0.00; C -1.40 -1.51 0.59; H -0.76 -2.33 0.93; H -2.23 -1.25 1.26; C -1.55 -1.27 -0.81; H -2.41 -0.71 -1.17; C -0.42 -1.41 -1.64; H 0.30 -2.21 -1.45; H -0.46 -1.04 -2.66; C 0.03 1.01 1.62; O 0.05 1.60 2.59; Cl 1.33 1.53 -1.31; Si 2.34 -0.18 -0.38; H 2.99 -0.72 -1.59; H 1.88 -1.33 0.47; Cl 3.72 0.79 0.79"}], "lowest_complexes_found": [{"what": "the reactants' complex", "enthalpy_over_the_free_reactants_at_298_K_kJ_mol": {"ωB97M-V": -141.3, "PW6B95-D3(BJ)": -133.0, "PBE0-D3(BJ)": -145.9, "r²SCAN-D4": -155.8, "range": "22.8 kJ/mol, 16% of their mean size", "signs": "agree"}, "entropy_at_298_K_J_mol_K": -173.3, "parting": ["Si–Cl 2.08 Å, order 1.08"], "forming": ["Rh–Si 2.26 Å, order 0.84", "Rh–Cl 3.27 Å, order 0.07"], "other_bonds_between_the_two": ["Rh–H 1.59 Å, order 0.61"], "charge_on_the_first_reactants_atoms_e": 0.17}]}], "rates": {"°C": [100, 200, 300, 400], "log10_rate_constant_cm3_per_molecule_and_s": {"ωB97M-V": [-9.6, -9.8, -10.5, -11.1], "PW6B95-D3(BJ)": [-9.6, -9.7, -10.4, -11.0], "PBE0-D3(BJ)": [-9.6, -9.6, -10.0, -10.7], "r²SCAN-D4": [-9.6, -9.5, -9.6, -10.1], "CCSD(T)": [-9.6, -9.7, -10.4, -11.0], "range": [0.0, 0.3, 0.9, 1.0]}, "ωB97M-V_log10_chance_per_collision": [0.0, -0.3, -1.0, -1.7], "ωB97M-V_limited_at_300_°C_by": "a saddle", "ωB97M-V_tunnelling_factor_at_the_highest_saddle": [1.0, 1.0, 1.0, 1.0]}, "doubts": ["A single product has to lose its energy in collisions, so at a reactor's low pressure the rate can be far lower, or the product may fall apart in another way.", "Some of these results are doubtful; see the notes after them."], "notes_on_the_results": {"doubts": ["On the potential the singlet saddle's descent towards the products stops in a strained form, about 27 kJ/mol over them. The way between the two wasn't sought, so the barrier may be higher.", "DFT didn't confirm the potential's lowest saddle for a stage of the singlet path, so the one given is from its next, which was up to 39 kJ/mol higher.", "Its highest saddle lies below the free reactants in electronic energy, where transition-state theory overstates the rate. No barrier was sought on the way into the complex before it.", "In the product an atom bridges the metal and a Si (Si–Cl 2.56 Å, order 0.36), which its formula doesn't show."]}, "run_times": ["search over shapes, conformers and spins, with the learned potential OrbMol-v2, 3 runs (5 to 16 atoms): 13 to 84 s each on 4 vCPUs (AMD EPYC, Intel Xeon).", "ωB97X-D3(BJ) relaxations and vibrations, and single points in four functionals, in PySCF, 2 runs (11 to 16 atoms): 436 to 1,929 s each on 8 vCPUs (AMD EPYC).", "ωB97X-D3(BJ) relaxations and vibrations, and single points in four functionals, in PySCF (5 atoms): 66 s on 4 vCPUs (AMD EPYC).", "search for a reaction's path, with the learned potential OrbMol-v2, 2 runs (16 atoms): 379 to 493 s each on 16 vCPUs (AMD EPYC).", "ωB97X-D3(BJ) saddle search and vibrations, and single points in four functionals, in PySCF (16 atoms): 8,633 s on 8 vCPUs (Intel Xeon).", "ωB97X-D3(BJ) relaxation of a complex, its vibrations, and single points in four functionals, in PySCF (16 atoms): 1,871 s on 8 vCPUs (Intel Xeon).", "CCSD(T) in a triple-zeta basis, and MP2 in that and a quadruple-zeta one, in PySCF, 2 runs (16 atoms): 4,019 to 5,528 s each on 32 vCPUs (AMD EPYC, Intel Xeon).", "CCSD(T) in a triple-zeta basis, and MP2 in that and a quadruple-zeta one, in PySCF (11 atoms): 1,303 s on 16 vCPUs (AMD EPYC).", "CCSD(T) in a triple-zeta basis, and MP2 in that and a quadruple-zeta one, in PySCF (5 atoms): 63 s on 4 vCPUs (AMD EPYC)."]}